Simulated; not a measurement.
{"formula": "Zr2Mn", "space_group": "P-3m1", "property": "magnetic ordering temperature, exchange couplings and magnons", "method": {"name": "r²SCAN linear response, with a classical Monte Carlo", "program": "The DFT code and UppASD 6.0.2"}, "notes": ["These values belong to the calculated collinear order, which may well not be the real one, and another order would have others.", "The spins are turned slightly, with all the electrons free to relax, and the energy is mapped on E = −Σ J e·e over pairs of unit vectors, so a positive J favours parallel spins.", "The Curie–Weiss temperature is much rougher than an ordering temperature, and can have the wrong sign where couplings compete.", "A coupling's neighbours are the number of such pairs that an atom of its first site has, on average.", "The remaining notes are on the crystal's structure and ground state.", "r²SCAN can give a metal moments that are too large, or that the real one lacks, and can choose the wrong order.", "r²SCAN's large moments on Mn made several metals' volumes over 5% too large in our tests."], "caution": "Some of these results are doubtful; see the notes after them.", "structure": {"cell": {"a": 4.811, "c": 3.041}, "sites": [["Zr", "2d", "1/3", "2/3", 0.2773], ["Mn", "1a", 0, 0, 0]], "relaxed_in": "r²SCAN", "starting_structure": "a guess, made by putting other elements into a known structure and scaling its cell"}, "values": {"neel_temperature_K": 927, "mean_field_temperature_K": 1090, "curie_weiss_temperature_K": -114, "model_keeps_the_order": true, "magnon_bandwidth_meV": 195, "fastest_magnon_speed_km_per_s": 61, "mean_spins_by_hirshfeld_partitioning_μB": {"Mn": 3.64}, "chief_couplings": [{"pair": "Mn–Mn", "distance_Å": 3.04, "neighbours": 2, "spins": "opposed", "J_meV": -35.7}, {"pair": "Mn–Mn", "distance_Å": 4.81, "neighbours": 6, "spins": "parallel", "J_meV": 15.8}, {"pair": "Mn–Mn", "distance_Å": 5.69, "neighbours": 12, "spins": "opposed", "J_meV": -7.8}, {"pair": "Mn–Mn", "distance_Å": 7.75, "neighbours": 12, "spins": "parallel", "J_meV": 1.4}, {"pair": "Mn–Mn", "distance_Å": 8.87, "neighbours": 6, "spins": "opposed", "J_meV": 2.1}, {"pair": "Mn–Mn", "distance_Å": 8.87, "neighbours": 6, "spins": "opposed", "J_meV": 1.3}, {"pair": "Mn–Mn", "distance_Å": 9.62, "neighbours": 6, "spins": "parallel", "J_meV": 2.9}]}, "ground_state": {"method": "r²SCAN", "program": "dft", "energy_above_hull_meV_per_atom": 169, "magnetic_order": "antiferromagnetic"}, "notes_on_the_results": {"notes": ["In this calculation it is a metal. The moment on Zr (0.28 μB) counts as induced, and not as a spin. Induced moments are by Hirshfeld's partitioning. The spins of Mn are given the atoms' own moments, by Hirshfeld's partitioning, since the DFT code's figure for the moment that turns with each is much smaller, or of the other sign. The magnons depend on that choice, and are rough.", "All of one atom's couplings add up to: Mn +282 meV. In such a sum each counts as positive where it favours this order. The model fades them out between 12 and 24 Å, and each sum is of the faded ones, though the chief couplings are given whole. In the model, parallel spins lie 156 meV per spin above this order, with the structure held.", "In the model this order is stable against every small turn, so no spiral, canting or other order lies lower.", "The magnons are from linear spin-wave theory without anisotropy. The higher magnons would be broadened by the electrons' spin flips.", "The response is on a k-mesh of 800 points, with a smearing of 0.1 eV.", "A metal's distant couplings converge slowly. In our test on 142 metals of up to 16 atoms, by the force theorem, a k-mesh 1.5 times as fine, with the couplings faded out by 36 Å, changed the mean-field temperature by a median 1%. It changed those stiffnesses and magnon speeds that we would give as values by a median 3%, and one in ten by over 14%, and it reversed the order's stability against small turns in 9 of the metals.", "The remaining notes are on the crystal's structure and ground state.", "Another structure of this formula, one built by analogy in space group Fd-3m, lies 115 meV per atom below the crystal.", "Against the structure on which the magnetic orders were first compared, the lowest one's relaxation strains the crystal by up to 1.2% and shifts atoms by up to 0.10 Å."]}, "run_times": {"this_property": ["r²SCAN single point (6 atoms, 144 k-points, spin-polarised, light settings): 8 s on 4 vCPUs (AMD EPYC).", "r²SCAN single point with exchange couplings (6 atoms, 800 k-points, spin-polarised): 7.5 min on 4 vCPUs (Intel Xeon).", "UppASD, classical Heisenberg Monte Carlo temperature scan with the model's ground state and spin waves (2 spins and 938 couplings per cell, supercells of some thousands of spins): 6.8 min on 2 vCPUs (AMD EPYC).", "Together these used 44 vCPU-minutes."]}}